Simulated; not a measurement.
{"reaction": "SiCl(CH3)3 + CH3SH → Si(CH3)3(SCH3) + HCl", "what": "Protolysis in the gas: the CH3S of CH3SH takes the place of Cl on Si, and that leaves with its H.", "about": "One reaction of two uncharged molecules in the gas. The first is a precursor for atomic layer or chemical vapour deposition, a fragment of one or the product of its earlier exchanges, and the other a co-reactant, etchant, by-product or radical that it may meet. Such reactions run where doses overlap, and are only analogues of those on a surface. The reaction was listed by rule, so the same pair may react faster in another way, and its molecules may never have been made. Each is taken as a monomer, though some, such as BH3 and many of Al's, dimerise. Formulas show which atoms are joined, and no multiple bonds.", "method": {"program": "PySCF 2.15.1, in Gaussian basis sets with density fitting. Elements beyond Kr have scalar-relativistic core potentials, and lighter ones no relativity.", "search": "The learned potential OrbMol-v2 searched each molecule's shapes, conformers and spins. It sought the path from random guesses with the bonds half made, and by drawing the free molecules together, and followed each saddle down on both sides. Isomers of one complex are taken to interconvert freely.", "structures": "The lowest few forms of each molecule and the lowest path's saddles were relaxed in ωB97X-D3(BJ), in def2-TZVP with def2-SVP on C and H. So were that path's intermediates, and the reactants' complex and the deepest one where the potential binds them by over 34 kJ/mol, in one whole spin. That functional also gave the harmonic vibrations (by finite differences), the dipoles, the Mayer bond orders and the Hirshfeld charges, whose free atoms are spherical, spin-restricted Hartree–Fock ones.", "energies": "Single points on those structures in def2-TZVPD, with no counterpoise correction. ωB97M-V is the main method, and each molecule has the spin that is lowest in it. Open shells are unrestricted, and so is a singlet saddle, pair's complex or molecule with a partly filled d shell, where ωB97X-D3(BJ) finds that lower. Those states were tested for stability only in that functional, from which the others start. The d⁰ molecules of Cr, Ru and Os were tested too, unless a doubt says otherwise, but are taken as open shells only where all four functionals prefer that by 8 kJ/mol or more, since exact exchange favours it. Other singlet molecules are restricted and untested. r²SCAN has no exact exchange, and usually puts barriers too low. Spin–orbit coupling is left out, but for the levels of free O, OH and halogen atoms, which are from separate first-order PBE0 runs in our DFT code.", "CCSD(T)": "On restricted Hartree–Fock orbitals with a frozen core, in def2-TZVPP, plus MP2's change on going to def2-QZVPP. It isn't extrapolated to a complete basis. Transition metals' outer s and p shells, and the d shells of Ga to Br and In to I, are correlated in these valence bases with no counterpoise correction, which overbinds their saddles and complexes (by up to 26 kJ/mol, or 39%, in a few tests in MP2).", "thermal_terms": "Ideal gases at 1 bar, of rigid rotors with unscaled harmonic vibrations, each in one conformer. The entropy of modes under about 100 cm⁻¹ is damped by Grimme's formula. All the methods share these terms.", "rates": "Transition-state theory from the free reactants over each saddle, with Eckart's tunnelling. That is in series with their meeting, as hard spheres 5 Å across, and with the products' parting, by detailed balance with such a meeting (or for a single product, with its falling apart at kT/h). They're forward rates, in the limit of high pressure, with any complex in a steady state. An error of 10 kJ/mol changes one eightfold at 300 °C. The shared entropies' error can be tenfold too, and isn't in the spread."}, "known_errors": ["Against measurements on small molecules, ωB97M-V missed three of our five marks. Its reaction enthalpies are off by 7 kJ/mol on average (8%) in 27 cases with no transition metal, which passed, and by 20 (24%) in 14 with one, which missed. Its 16 rates of abstraction are off threefold on average, which passed. Its 12 other rates are off twentyfold, and their changes between like cases by 106%, which missed. The worst are its only two of transition metals: Ti(NMe2)4 with NH3 is ten million times too slow, for no known reason, and Fe(CO)4 with H2, which changes spin, 20,000 times too fast. Its 20 activation energies are off by 7 kJ/mol (42%), which missed. In that order CCSD(T), which lacks that Ti case, is off by 6%, 16%, elevenfold, eightfold and 21%. Four more cases have no calculated rate. Nearly all the rates are of silanes and germanes, and none is of Mo, W, Ru, Rh or Ir, nor of an exchange between centres, a silylation, an addition to an oxo or a transfer of O.", "In 47 random cases with a rate, most of them small, a separate search from other random starts gave one over ten times higher in 1 (2%), by 300,000 times, and over ten times lower in 2.", "DFT refines only the potential's lowest saddle for a stage, unless that fails. "], "molecules": {"SiCl(CH3)3": {"spin": "singlet", "reacting_bonds": ["Si–Cl 2.08 Å, order 1.09"], "charges_e": ["Si +0.39"], "dipole_D": 2.32, "symmetry_number": 3}, "CH3SH": {"spin": "singlet", "reacting_bonds": ["H–S 1.34 Å, order 0.98"], "dipole_D": 1.59, "symmetry_number": 1}, "Si(CH3)3(SCH3)": {"spin": "singlet", "reacting_bonds": ["Si–S 2.14 Å, order 1.10"], "charges_e": ["Si +0.35"], "dipole_D": 1.82, "symmetry_number": 1}, "HCl": {"spin": "singlet", "reacting_bonds": ["H–Cl 1.28 Å, order 0.99"], "dipole_D": 1.26, "symmetry_number": 1}}, "reaction_enthalpy_at_298_K_kJ_mol": {"ωB97M-V": 50.7, "PW6B95-D3(BJ)": 49.6, "PBE0-D3(BJ)": 46.1, "r²SCAN-D4": 49.7, "CCSD(T)": 46.6, "range": "4.6 kJ/mol, 9% of their mean size", "signs": "agree"}, "of_which_zero_point_kJ_mol": -4.2, "reaction_entropy_at_298_K_J_mol_K": -10.8, "ωB97M-V_reaction_free_energy_at_1_bar_kJ_mol": {"100 °C": 55.2, "200 °C": 56.7, "300 °C": 58.3, "400 °C": 59.8}, "paths": [{"whole_spin": "singlet", "tries": 128, "path": "The lowest found. A lower one may exist.", "stages": [{"saddle_between": "the reactants' complex and the products' complex, by descents on the potential, whose saddle is like this one", "imaginary_mode_cm-1": "150i", "enthalpy_over_the_free_reactants_at_298_K_kJ_mol": {"ωB97M-V": 136.5, "PW6B95-D3(BJ)": 131.0, "PBE0-D3(BJ)": 126.1, "r²SCAN-D4": 128.7, "CCSD(T)": 142.9, "range": "16.8 kJ/mol, 13% of their mean size", "signs": "agree"}, "of_which_zero_point_kJ_mol": 6.0, "entropy_at_298_K_J_mol_K": -168.5, "parting": ["Si–Cl 2.60 Å, order 0.51", "H–S 1.36 Å, order 0.89"], "forming": ["Si–S 2.36 Å, order 0.68", "H–Cl 2.21 Å, order 0.09"], "charge_on_the_first_reactants_atoms_e": -0.33, "structure_Å": "C 0.00 0.00 0.00; H -0.45 -1.00 0.05; H 0.37 0.20 -1.02; H -0.80 0.72 0.22; Si 1.39 0.16 1.24; C 2.52 -1.25 1.69; H 1.97 -2.20 1.64; H 3.39 -1.28 1.02; H 2.88 -1.13 2.72; C 2.54 1.41 0.37; H 3.44 1.63 0.96; H 2.86 0.98 -0.59; H 2.04 2.37 0.14; Cl -0.32 -0.94 2.86; C -0.31 2.51 2.55; H -0.59 3.23 3.33; H -0.14 3.04 1.60; H -1.09 1.74 2.43; S 1.23 1.70 3.02; H 0.67 0.78 3.84"}]}], "rates": {"°C": [100, 200, 300, 400], "log10_rate_constant_cm3_per_molecule_and_s": {"ωB97M-V": [-34.4, -30.2, -27.5, -25.5], "PW6B95-D3(BJ)": [-33.6, -29.6, -27.0, -25.1], "PBE0-D3(BJ)": [-32.9, -29.1, -26.5, -24.7], "r²SCAN-D4": [-33.3, -29.3, -26.7, -24.9], "CCSD(T)": [-35.3, -30.9, -28.0, -26.0], "range": [2.4, 1.8, 1.5, 1.3]}, "ωB97M-V_log10_chance_per_collision": [-25.0, -20.8, -18.1, -16.2], "ωB97M-V_limited_at_300_°C_by": "a saddle", "ωB97M-V_tunnelling_factor_at_the_highest_saddle": [1.0, 1.0, 1.0, 1.0]}, "run_times": ["search over shapes, conformers and spins, with the learned potential OrbMol-v2, 4 runs (2 to 18 atoms): 10 to 29 s each on 4 vCPUs (AMD EPYC, Intel Xeon).", "ωB97X-D3(BJ) relaxations and vibrations, and single points in four functionals, in PySCF, 2 runs (14 to 18 atoms): 279 to 401 s each on 8 vCPUs (AMD EPYC, Intel Xeon).", "ωB97X-D3(BJ) relaxations and vibrations, and single points in four functionals, in PySCF, 2 runs (2 to 6 atoms): 8 to 39 s each on 4 vCPUs (AMD EPYC).", "search for a reaction's path, with the learned potential OrbMol-v2, 2 runs (20 atoms): 539 to 541 s each on 16 vCPUs (AMD EPYC).", "ωB97X-D3(BJ) saddle search and vibrations, and single points in four functionals, in PySCF (20 atoms): 1,021 s on 8 vCPUs (AMD EPYC).", "CCSD(T) in a triple-zeta basis, and MP2 in that and a quadruple-zeta one, in PySCF (20 atoms): 4,069 s on 32 vCPUs (Intel Xeon).", "CCSD(T) in a triple-zeta basis, and MP2 in that and a quadruple-zeta one, in PySCF, 2 runs (14 to 18 atoms): 504 to 2,267 s each on 16 vCPUs (AMD EPYC).", "CCSD(T) in a triple-zeta basis, and MP2 in that and a quadruple-zeta one, in PySCF, 2 runs (2 to 6 atoms): 4 to 28 s each on 4 vCPUs (AMD EPYC)."]}